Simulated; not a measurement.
{"material": "amorphous Si₆₀La₂₁Y₁₉ oxide", "family": "silicate, aluminate and oxynitride glasses", "design": {"Al": 0, "Mg": 0, "Sr": 0, "La": 21, "Y": 19, "Sc": 0, "Ta": 0, "Ti": 0, "nitrogen": 0}, "nominal_atomic_percent": {"Si": 21.43, "La": 7.5, "Y": 6.79, "O": 64.29}, "method": "One small cell of this glass, which a learned potential quenched from the melt. r²SCAN in the DFT code relaxed the atoms without spin, in a cell whose volume the potential had set, and HSE06 was run on the result. A gap lies between a cell's highest filled and lowest empty levels at Γ, so tail and defect states count. The formation energy is from the elements' crystals and O₂ and N₂ molecules, with no correction. The quench is many orders of magnitude faster than any real melt's, and the glass has no hydrogen or pores, so a deposited film may be denser or lighter. This composition may crystallise or unmix when it is really melted.", "check_against_measurements": "None of these values has been checked against measurements.", "atoms_in_the_cell": {"La": 7, "O": 52, "Si": 17, "Y": 5}, "shows_crystalline_order": false, "formation_energy_ev_per_atom": -3.292, "r2scan_gap_ev": 4.663, "hse06_gap_ev": 5.887, "relaxation": {"converged": true, "steps": 7, "energy_change_ev": -0.116, "largest_force_left_ev_per_angstrom": 0.043}, "structure_from_the_learned_potential": {"cubic_cell_side_angstrom": 10.552, "positions_angstrom": {"La": [[8.82, 9.632, 4.956], [9.208, 5.311, 8.305], [3.922, 6.466, 9.366], [8.745, 6.676, 1.871], [1.965, 7.333, 2.01], [1.344, 2.084, 2.86], [6.749, 4.712, 4.628]], "O": [[7.219, 8.292, 5.742], [9.679, 7.642, 9.214], [10.265, 5.561, 5.887], [4.139, 7.512, 3.741], [6.703, 10.507, 3.858], [0.06, 4.273, 9.741], [8.558, 3.762, 6.127], [4.174, 4.432, 4.453], [5.557, 6.323, 6.368], [2.331, 8.664, 10.158], [6.368, 6.208, 2.887], [2.815, 4.923, 7.359], [9.477, 7.38, 4.089], [5.862, 8.596, 2.133], [10.549, 8.149, 6.343], [0.308, 5.581, 1.633], [3.87, 9.634, 5.542], [6.461, 0.293, 1.173], [2.845, 7.86, 7.291], [9.702, 2.672, 1.354], [3.084, 10.37, 7.933], [7.409, 8.459, 0.074], [1.694, 3.326, 0.905], [0.542, 3.466, 7.004], [5.029, 1.634, 8.339], [7.967, 5.73, 10.377], [10.512, 8.495, 1.687], [7.247, 4.063, 8.597], [0.124, 0.136, 8.401], [7.182, 3.417, 0.7], [5.33, 4.973, 10.082], [5.654, 2.72, 5.598], [0.306, 10.489, 3.565], [0.53, 0.472, 1.038], [0.135, 3.245, 4.381], [3.177, 9.742, 1.884], [2.387, 2.394, 8.492], [2.057, 5.854, 10.422], [8.77, 1.758, 8.977], [1.534, 6.827, 4.477], [7.601, 2.108, 2.839], [7.303, 7.25, 8.192], [5.256, 8.66, 7.618], [8.696, 10.22, 2.249], [4.838, 9.263, 10.342], [3.198, 0.757, 10.264], [2.892, 2.67, 5.97], [8.358, 4.528, 2.856], [8.183, 9.719, 8.557], [3.819, 1.75, 3.767], [8.554, 0.755, 6.614], [4.186, 6.797, 1.257]], "Si": [[3.55, 1.21, 8.717], [3.308, 9.775, 0.274], [10.347, 10.044, 2.078], [9.108, 0.443, 8.114], [6.338, 7.65, 6.883], [4.156, 2.854, 4.928], [0.074, 7.01, 5.168], [10.134, 3.901, 5.707], [7.356, 0.562, 2.533], [5.126, 7.135, 2.506], [1.027, 4.742, 0.431], [3.803, 9.19, 7.05], [8.313, 3.246, 1.876], [8.181, 8.244, 9.179], [6.859, 4.547, 10.122], [6.162, 9.315, 0.701], [2.191, 3.446, 7.22]], "Y": [[0.251, 2.014, 10.043], [3.419, 6.262, 5.53], [6.911, 2.27, 7.426], [0.966, 8.697, 8.337], [4.525, 10.085, 3.643]]}}, "structure_relaxed_by_dft": {"cubic_cell_side_angstrom": 10.552, "positions_angstrom": {"La": [[8.859, 9.624, 4.964], [9.18, 5.315, 8.313], [3.939, 6.433, 9.391], [8.751, 6.711, 1.866], [1.979, 7.343, 2.032], [1.363, 2.095, 2.879], [6.745, 4.653, 4.55]], "O": [[7.2, 8.314, 5.725], [9.651, 7.665, 9.247], [10.241, 5.535, 5.902], [4.119, 7.498, 3.707], [6.698, 10.533, 3.879], [0.034, 4.287, 9.759], [8.542, 3.725, 6.14], [4.178, 4.41, 4.456], [5.559, 6.323, 6.369], [2.342, 8.689, 10.17], [6.358, 6.196, 2.862], [2.761, 4.916, 7.33], [9.473, 7.37, 4.108], [5.884, 8.598, 2.147], [10.546, 8.109, 6.372], [0.286, 5.609, 1.634], [3.843, 9.627, 5.533], [6.487, 0.298, 1.194], [2.847, 7.862, 7.29], [9.705, 2.642, 1.38], [3.097, 10.373, 7.925], [7.394, 8.473, 0.058], [1.69, 3.367, 0.914], [0.526, 3.411, 7.003], [5.035, 1.627, 8.341], [7.944, 5.696, 10.395], [10.508, 8.506, 1.678], [7.244, 4.049, 8.59], [0.128, 0.113, 8.39], [7.202, 3.365, 0.67], [5.319, 4.912, 10.08], [5.661, 2.695, 5.592], [0.367, 10.477, 3.558], [0.545, 0.472, 1.021], [0.131, 3.26, 4.378], [3.195, 9.754, 1.887], [2.394, 2.397, 8.488], [2.018, 5.891, 10.404], [8.799, 1.781, 8.971], [1.524, 6.799, 4.498], [7.583, 2.138, 2.861], [7.306, 7.281, 8.171], [5.253, 8.688, 7.584], [8.727, 10.257, 2.312], [4.852, 9.299, 10.355], [3.191, 0.771, 10.259], [2.892, 2.65, 5.962], [8.361, 4.539, 2.81], [8.174, 9.759, 8.549], [3.83, 1.737, 3.771], [8.582, 0.759, 6.611], [4.198, 6.827, 1.225]], "Si": [[3.555, 1.216, 8.717], [3.318, 9.796, 0.279], [10.379, 10.056, 2.084], [9.127, 0.468, 8.111], [6.33, 7.665, 6.863], [4.162, 2.834, 4.931], [0.066, 6.981, 5.184], [10.118, 3.872, 5.712], [7.367, 0.58, 2.554], [5.129, 7.139, 2.489], [1.005, 4.765, 0.438], [3.79, 9.188, 7.039], [8.314, 3.231, 1.859], [8.163, 8.282, 9.161], [6.849, 4.505, 10.126], [6.169, 9.33, 0.72], [2.174, 3.424, 7.2]], "Y": [[0.256, 2.031, 10.06], [3.417, 6.25, 5.536], [6.922, 2.264, 7.414], [0.965, 8.682, 8.374], [4.534, 10.103, 3.651]]}}, "run_times": ["a learned potential's quench at 7 K/ps in LAMMPS, 4 melts to a run, 4 runs (398 to 403 atoms): 3,933 to 5,340 s each on 4 vCPUs (AMD EPYC).", "a learned potential's quench of 6 small cells in LAMMPS (81 atoms): 224 s on 4 vCPUs (AMD EPYC).", "r²SCAN relaxation, 6 runs (79 to 81 atoms): 30 to 83 s each on 16 vCPUs (AMD EPYC, Intel Xeon).", "r²SCAN single point, 6 runs (79 to 81 atoms): 8 to 23 s each on 16 vCPUs (Intel Xeon).", "HSE06 single point, 6 runs (79 to 81 atoms): 20 to 48 s each on 16 vCPUs (AMD EPYC, Intel Xeon)."]}